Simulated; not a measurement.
{"series": "The ideal strength of zinc-blende GaAs in shear on (1 1 1) along [1 1 -2], by its share of Sb on As sites", "what_changes": "the guest's share, in an ordered cell", "about": "These values are gathered from the members' own records, and the series may have further members that aren't given here. A pair of members is compared in the methods that have both. The methods disagree on it if two put it in opposite orders, each by more than any stated margin, and it's otherwise too close to tell if one is within that margin. Signs are counted likewise. A percentage is null where the mean size is within the margin. Agreement between methods doesn't show that they're right.", "quantities": [{"quantity": "the peak stress, in GPa", "methods_and_checks": ["The ideal strength is the first peak of the true stress against the engineering strain, along a path that keeps the cell's periodicity and the symmetry that the load leaves. It is an upper bound for a crystal with no defects, and real ones usually fail far below it. But where a guest's first peak comes at under 65% of the strain of the pure host's, its path is followed on, and a clearly higher peak is given in its place, unless the cell keeps a strain of over 5% along the load, or a change in energy of over 0.2 eV, once it's unloaded from there. Each functional followed its own path in VASP 6.6.1 (a patched build), but any value of HSE06's is an estimate from a single point. Earlier instabilities were tested only in the pure host. Values of this sort haven't been checked against measurements."], "members": [{"member": "1 of 8 As sites", "note": "HSE06's estimate is rough, since on its coarser k-mesh the same estimate of r²SCAN's own stress is 19% off.", "r2SCAN": 5.74, "PBEsol": 4.53, "RPBE": 4.8, "HSE06": 5.88}, {"member": "1 of 4 As sites", "note": "HSE06's estimate is rough, since on its coarser k-mesh the same estimate of r²SCAN's own stress is 19% off.", "r2SCAN": 5.44, "PBEsol": 4.31, "RPBE": 4.55, "HSE06": 6.03}], "agreement": {"margin": 0.2, "all methods": {"on_each_member's_sign": {"agree": 2, "disagree": 0}, "on_each_pair's_order": {"agree": 0, "disagree": 0, "too_close_to_tell": 1}}, "PBEsol against r2SCAN": {"on_each_member's_sign": {"agree": 2, "disagree": 0}, "on_each_pair's_order": {"agree": 1, "disagree": 0}, "mean_difference": -1.17, "mean_absolute_difference_as_percent_of_the_mean_size": 20.9, "mean_absolute_difference_in_changes_between_members_as_percent_of_their_mean_size": 26.7}, "RPBE against r2SCAN": {"on_each_member's_sign": {"agree": 2, "disagree": 0}, "on_each_pair's_order": {"agree": 1, "disagree": 0}, "mean_difference": -0.915, "mean_absolute_difference_as_percent_of_the_mean_size": 16.4, "mean_absolute_difference_in_changes_between_members_as_percent_of_their_mean_size": 16.7}, "HSE06 against r2SCAN": {"on_each_member's_sign": {"agree": 2, "disagree": 0}, "on_each_pair's_order": {"agree": 0, "disagree": 0, "too_close_to_tell": 1}, "mean_difference": 0.365, "mean_absolute_difference_as_percent_of_the_mean_size": 6.5, "mean_absolute_difference_in_changes_between_members_as_percent_of_their_mean_size": 150.0}}}, {"quantity": "the peak stress's change from the pure host's, in per cent", "methods_and_checks": ["The ideal strength is the first peak of the true stress against the engineering strain, along a path that keeps the cell's periodicity and the symmetry that the load leaves. It is an upper bound for a crystal with no defects, and real ones usually fail far below it. But where a guest's first peak comes at under 65% of the strain of the pure host's, its path is followed on, and a clearly higher peak is given in its place, unless the cell keeps a strain of over 5% along the load, or a change in energy of over 0.2 eV, once it's unloaded from there. Each functional followed its own path in VASP 6.6.1 (a patched build), but any value of HSE06's is an estimate from a single point. Earlier instabilities were tested only in the pure host. Values of this sort haven't been checked against measurements."], "members": [{"member": "1 of 8 As sites", "note": "HSE06's estimate is rough, since on its coarser k-mesh the same estimate of r²SCAN's own stress is 19% off.", "r2SCAN": -9.7, "PBEsol": -10.3, "RPBE": -9.4}, {"member": "1 of 4 As sites", "note": "HSE06's estimate is rough, since on its coarser k-mesh the same estimate of r²SCAN's own stress is 19% off.", "r2SCAN": -14.4, "PBEsol": -14.4, "RPBE": -14.2}], "agreement": {"margin": 2.0, "all methods": {"on_each_member's_sign": {"agree": 2, "disagree": 0}, "on_each_pair's_order": {"agree": 1, "disagree": 0}}, "PBEsol against r2SCAN": {"on_each_member's_sign": {"agree": 2, "disagree": 0}, "on_each_pair's_order": {"agree": 1, "disagree": 0}, "mean_difference": -0.3, "mean_absolute_difference_as_percent_of_the_mean_size": 2.5, "mean_absolute_difference_in_changes_between_members_as_percent_of_their_mean_size": 12.8}, "RPBE against r2SCAN": {"on_each_member's_sign": {"agree": 2, "disagree": 0}, "on_each_pair's_order": {"agree": 1, "disagree": 0}, "mean_difference": 0.25, "mean_absolute_difference_as_percent_of_the_mean_size": 2.1, "mean_absolute_difference_in_changes_between_members_as_percent_of_their_mean_size": 2.1}}}]}